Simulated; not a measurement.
{"material": "Cmcm YGe(010) on P-3c1 Mg₄Nb₂O₉(0001)", "family": "metals on semiconductors and insulators", "design": {"substrate": "Mg4Nb2O9", "film": "YGe", "fit": 1}, "method": "One abrupt interface between two stoichiometric slabs in vacuum, at 0 K, with the film strained to the substrate. Indices are on the axes of each space group's standard setting. Each crystal was relaxed beforehand in r²SCAN+rVV10 in VASP. The learned potential PET-MAD ranked its faces and endings, and with D3 chose the arrangement, and but for magnetic metals and some other magnets set the film's thinning and inner displacements and each slab's far face, which DFT holds as they are. r²SCAN+rVV10 in our DFT code (PAW, 480 eV, dipole correction) relaxed up to 6 Å on each side of the interface, and the same atoms of each slab alone, for up to three pairs of endings. The values are those of the pair with the highest work of separation less the cost of its two cuts, which is the potential's less what the bare slabs gain in DFT. Band edges are those of the unstrained bulk crystals in HSE06, plus any spin–orbit shift from r²SCAN in VASP, lined up by the atoms' potentials in each slab's middle, and followed to the interface along any field there.", "check_against_measurements": {"summary": "The barriers were compared with published measurements on 249 pairs, whatever face was measured and with a pair's two barriers related by its measured gap, and were 0.45 eV off for electrons and 0.53 for holes (root mean square), with the largest misses on wide gaps. Their differences between two substrates under one metal beat predicting none, though for electrons only narrowly without the gaps of over 5 eV, but those between two metals on one substrate didn't: they were 0.44 eV off against 0.38, though 70% of those measured at 0.2 eV or more had the right sign. The works were compared with those of 62 pairs, mostly from liquid drops on ceramics or glass and then raised by 28% (the median by which the solid metals' calculated surface energies exceed their liquids' measured surface tensions), and were 0.76 J/m² too high on average, most of all on nitrides, SiC and diamond, and their differences were worse than predicting none (1.04 against 0.54 J/m²). The dipole is unchecked. Where two metals' barriers were calculated to differ by 0.65 eV or more, the measured difference was typically a third of that, so a ranking of metals is the calculation's, and may not hold in real contacts. The 25 electron barriers that were calculated at 0.6 eV or less, with 1.5 eV or more for holes, were 0.5 eV too low on average. About a fifth of the library was added after this comparison: most of its magnets, ordered alloys and semimetals, every crystal of over 24 atoms, and those with Pr, Nd or a noble gas. Eleven electron barriers with those metals, seven of them Cr's, were then 0.77 eV off, or 0.43 without Cr on BN, which was 2.2 eV too low. Three more were stopped unfinished.", "properties": {"electron barrier": {"bar": "missed, with an error in a change of substrate of 0.63 eV, against a bar of 0.40 and 1.31 for predicting no change", "least_change_taken_as_resolved": "0.65 eV"}, "hole barrier": {"bar": "missed, with an error in a change of substrate of 0.80 eV, against a bar of 0.40 and 1.71 for predicting no change", "least_change_taken_as_resolved": "0.8 eV"}}, "failed": {"a barrier's change between two metals on one substrate": "an error of 0.44 eV, against a bar of 0.40 and 0.38 for predicting no change", "work of separation": "an error in a change of 1.04 J/m², against a bar of 0.45 and 0.54 for predicting no change"}}, "known_limit": "Against measurements of liquid metals on crystals with a gap, this method's works of separation did worse than predicting no change. They are those of ideal, clean faces, and can be many times the measured ones, above all on diamond, SiC and nitrides.", "warnings": ["Only those faces of Mg₄Nb₂O₉ that have small cells were tried, so it may have one of lower energy.", "Nothing tests how far the two crystals would react in time, or whether this interface could be grown. Other faces, endings or oxygen contents can give very different values."], "caution": "Some of these results are doubtful; see the notes after them.", "substrate": {"formula": "Mg4Nb2O9", "space_group": "P-3c1", "lattice_lengths_A": [5.138, 5.138, 13.939], "face": "(0001)", "cells_in_the_ending": 1, "outer_planes_before_relaxing": "Mg, O₃ at 0.9 Å, Nb at 1.7 Å, Mg at 2.4 Å", "on_the_relaxed_bare_face": "each element's outermost atom lies at a depth of 0.0 Å for Mg, 0.3 Å for O and 1.1 Å for Nb", "hse06_gap_eV": 5.25, "r2scan_rvv10_gap_without_spin_orbit_coupling_eV": 4.14, "spin_orbit_coupling_included": true, "bare_ionisation_energy_eV": 6.45, "bare_electron_affinity_eV": 1.21}, "film": {"formula": "YGe", "space_group": "Cmcm", "lattice_lengths_A": [4.276, 10.685, 3.942], "face": "(010)", "cells_in_the_ending": 1, "outer_planes_before_relaxing": "Y, Ge at 0.6 Å, Ge at 2.4 Å, Y at 3.0 Å", "on_the_relaxed_bare_face": "each element's outermost atom lies at a depth of 0.0 Å for Y and 0.4 Å for Ge", "note": "The lattice lengths are the unstrained crystal's, and the bare levels the strained film's.", "bare_work_function_eV": 2.61}, "fit": "4 cells of YGe(010) on 3 of Mg₄Nb₂O₉(0001), with [102] along [1-100], in 68.6 Å² and 183 atoms; the film is strained by +4.0% and −2.2% in the plane and −0.1% along its normal", "values": {"electron_barrier_eV": 0.4, "hole_barrier_eV": 4.85, "work_of_separation_J_per_m2": 1.44, "shortest_distance_across_A": 2.35, "interface_dipole_eV": 1.01}, "standard_errors": {"electron_barrier_eV": 0.2, "hole_barrier_eV": 0.2, "interface_dipole_eV": 0.2}, "definitions": {"electron_barrier_eV": "The substrate's conduction edge less the Fermi level.", "hole_barrier_eV": "The Fermi level less the substrate's valence edge.", "work_of_separation_J_per_m2": "The energy to part the interface into two relaxed slabs, with the film still strained.", "shortest_distance_across_A": "The shortest distance between an atom of the substrate and one of the film.", "interface_dipole_eV": "How far joining raises the film's levels against the substrate's, from where a common vacuum level puts them.", "standard_errors": "Rough allowances for tied endings, a field in a slab, charge in r²SCAN's bands or a semimetal's gap on the k-mesh. They aren't statistical, and leave out the method's own error."}, "search": ["the learned potential PET-MAD, with D3's dispersion, relaxed 32 placings of 2 pairs of endings, and has a work of separation of 1.55 J/m² for this one", "Mg₄Nb₂O₉ ends, before relaxing and in one cell of its face, in Mg, O₃ at 0.9 Å, Nb at 1.7 Å, Mg at 2.4 Å", "YGe ends, before relaxing and in one cell of its face, in Y, Ge at 0.6 Å, Ge at 2.4 Å, Y at 3.0 Å"], "other_endings": ["in the same DFT with YGe ending in Ge, Y at 0.6 Å, Y at 3.0 Å, which ranks 0.14 J/m² behind: electron barrier 0.67 eV, hole barrier 4.58 eV, dipole +2.51 eV and work of separation 1.26 J/m², with a bare work function of 4.39 eV for YGe and Y–O nearest across (its joined cell's furthest atom, of Y, moved 1.71 Å; less sure, for a rearranged joined cell)"], "bonding": "shortest distance across 2.35 Å (Y–O, the film's atom first); contacts within 1.17 times their covalent radii and 0.7 Å of both atoms' shortest: Y–O 8.7 per nm² at 2.35–2.69 Å, Ge–Mg 4.4 per nm² at 2.66–2.88 Å, Y–Mg 2.9 per nm² at 2.95–3.05 Å", "structure": {"cell_A": [[0.0, 8.899, 0.0], [-7.707, -4.449, 0.0], [0.0, 0.0, 48.0]], "symbols": "Mg O O O Nb Mg O O O Mg Nb O O O Mg Mg O O O Nb Mg O O O Mg Nb O O O Mg Mg O O O Nb Mg O O O Mg Nb O O O Mg Mg O O O Nb Mg O O O Mg Nb O O O Mg Mg O O O Nb Mg O O O Mg Nb O O O Mg Mg O O O Nb Mg O O O Mg Nb O O O Mg Mg O O O Nb Mg O O O Mg Nb O O O Mg Mg O O O Nb Mg O O O Mg Nb O O O Mg Mg O O O Nb Mg O O O Mg Nb O O O Mg Y Ge Ge Y Y Ge Ge Y Y Ge Ge Y Y Ge Ge Y Y Ge Ge Y Y Ge Ge Y Y Ge Ge Y Y Ge Ge Y Y Ge Ge Y Y Ge Ge Y Y Ge Ge Y Y Ge Ge Y", "substrate_atoms": 135, "positions_from_the_learned_potential_A": [[-5.14, 2.96, 6.57], [-0.95, 1.39, 6.91], [-3.46, 0.13, 6.91], [-3.3, 2.92, 6.91], [-5.14, -0.0, 7.73], [-2.57, 1.48, 8.3], [-6.95, 3.15, 9.23], [-4.39, 1.3, 9.23], [-1.51, -0.01, 9.23], [-5.14, 2.97, 10.09], [-5.14, -0.0, 10.74], [-3.54, 3.03, 11.55], [-5.99, 4.32, 11.55], [-5.88, 1.55, 11.55], [-2.57, 1.48, 12.5], [-5.14, 2.97, 12.95], [-4.17, 1.42, 13.9], [-1.72, 0.13, 13.9], [-1.82, 2.9, 13.9], [-5.14, -0.0, 14.7], [-2.57, 1.48, 15.39], [-5.88, 1.29, 16.21], [-3.31, 3.16, 16.21], [-3.65, -0.0, 16.21], [-5.14, 2.97, 17.03], [-5.14, -0.0, 17.72], [-6.74, 3.03, 18.52], [-4.28, 4.32, 18.52], [-4.39, 1.55, 18.52], [-2.57, 1.48, 19.47], [-5.14, 2.97, 19.92], [-0.97, 1.42, 20.87], [-3.42, 0.13, 20.87], [-3.32, 2.9, 20.87], [-5.14, 0.0, 21.65], [-2.55, 1.47, 22.33], [-6.97, 3.12, 23.19], [-4.38, 1.31, 23.2], [-1.48, 0.01, 23.22], [-5.12, 2.98, 24.03], [-5.08, 0.01, 24.67], [-3.55, 3.07, 25.47], [-5.91, 4.39, 25.24], [-5.84, 1.48, 25.67], [-2.51, 1.58, 26.0], [-0.0, 2.96, 6.57], [-3.52, 5.84, 6.91], [-6.03, 4.58, 6.91], [-5.87, -1.52, 6.91], [-0.0, 8.9, 7.73], [-5.14, 5.93, 8.3], [-1.81, 3.15, 9.23], [-6.96, -3.14, 9.23], [-4.07, 4.44, 9.23], [-0.0, 2.97, 10.09], [-7.71, 4.45, 10.74], [-6.11, -1.42, 11.55], [-0.85, 4.32, 11.55], [-0.75, 1.55, 11.55], [-5.14, -2.97, 12.5], [-0.0, 2.97, 12.95], [-6.74, -3.03, 13.9], [-4.28, 4.58, 13.9], [-4.39, -1.55, 13.9], [0.0, 0.0, 14.7], [-5.14, -2.97, 15.39], [-0.75, 1.29, 16.21], [-5.88, -1.29, 16.21], [-6.22, 4.45, 16.21], [-0.0, 2.97, 17.03], [0.0, 0.0, 17.72], [-1.6, 3.03, 18.52], [-6.85, -0.13, 18.52], [-6.96, -2.9, 18.52], [-5.14, -2.97, 19.47], [-0.0, 2.97, 19.92], [-3.54, 5.87, 20.87], [-5.99, 4.58, 20.87], [-5.88, -1.55, 20.87], [-0.0, 8.9, 21.64], [-5.13, -2.96, 22.33], [-1.79, 3.13, 23.18], [-6.97, -3.12, 23.15], [-4.03, 4.47, 23.17], [-7.66, -1.46, 24.04], [-7.64, 4.48, 24.63], [-6.1, -1.38, 25.54], [-0.87, 4.2, 25.55], [-0.6, 1.5, 25.67], [-5.1, 5.94, 26.01], [-2.57, 7.41, 6.57], [-6.09, 1.39, 6.91], [-0.89, 4.58, 6.91], [-0.73, 7.37, 6.91], [-2.57, 4.45, 7.73], [-0.0, 5.93, 8.3], [-4.38, -1.3, 9.23], [-1.83, 5.75, 9.23], [-6.64, -0.01, 9.23], [-2.57, -1.48, 10.09], [-2.57, 4.45, 10.74], [-0.97, 7.48, 11.55], [-3.42, -0.13, 11.55], [-3.32, 6.0, 11.55], [-7.71, 1.48, 12.5], [-2.57, 7.42, 12.95], [-1.6, 5.87, 13.9], [-6.85, 0.13, 13.9], [-6.96, 2.9, 13.9], [-2.57, 4.45, 14.7], [-7.71, 1.48, 15.39], [-3.31, 5.74, 16.21], [-0.75, 7.61, 16.21], [-1.08, 4.45, 16.21], [-2.57, 7.42, 17.03], [-2.57, 4.45, 17.72], [-4.17, -1.42, 18.52], [-1.72, -0.13, 18.52], [-1.82, 6.0, 18.52], [-7.71, 1.48, 19.47], [-2.57, 7.42, 19.92], [-6.11, 1.42, 20.87], [-0.85, 4.58, 20.87], [-0.75, 7.35, 20.87], [-2.58, 4.44, 21.63], [-0.0, 5.93, 22.32], [-4.38, -1.33, 23.25], [-1.79, 5.76, 23.25], [-6.62, 0.04, 23.22], [-2.53, 7.43, 24.16], [-2.54, 4.41, 24.62], [-0.91, 7.6, 25.65], [-3.38, -0.05, 25.44], [-3.18, 5.86, 25.71], [-0.06, 5.9, 25.99], [-6.1, 0.0, 41.43], [-5.13, -2.78, 41.03], [-4.17, -1.11, 39.19], [-7.06, -1.67, 38.6], [-4.16, -1.11, 36.23], [-3.2, 5.01, 35.66], [-6.09, 0.0, 33.85], [-5.13, -2.78, 33.28], [-2.21, 6.69, 30.91], [-5.09, -2.77, 30.3], [-4.23, -1.09, 28.55], [-7.37, -1.55, 27.55], [-0.32, 1.12, 41.43], [-7.06, 2.78, 41.03], [-6.1, 4.45, 39.19], [-1.28, -0.55, 38.6], [-6.09, 4.45, 36.23], [-5.13, 1.67, 35.66], [-0.31, 1.12, 33.85], [-7.06, 2.78, 33.28], [-4.17, 3.35, 30.89], [-7.04, 2.82, 30.39], [-6.02, 4.72, 28.33], [-1.18, -0.59, 27.92], [-4.17, 3.34, 41.43], [-3.21, 0.56, 41.03], [-2.24, 2.23, 39.19], [-5.13, 1.67, 38.6], [-2.24, 2.23, 36.23], [-1.27, -0.55, 35.66], [-4.16, 3.34, 33.85], [-3.2, 0.56, 33.28], [-0.29, 1.15, 30.84], [-3.22, 0.54, 30.34], [-2.33, 2.17, 28.58], [-5.22, 1.84, 27.91], [-2.24, 6.68, 41.43], [-1.28, 3.89, 41.03], [-0.32, 5.57, 39.19], [-3.2, 5.01, 38.6], [-0.31, 5.56, 36.23], [-7.05, -1.67, 35.66], [-2.24, 6.68, 33.85], [-1.28, 3.9, 33.28], [-6.11, 0.0, 30.85], [-1.28, 3.9, 30.4], [-0.28, 5.63, 28.63], [-3.08, 5.01, 28.01]], "relaxed_positions_A": [[-5.14, 2.96, 6.57], [-0.95, 1.39, 6.91], [-3.46, 0.13, 6.91], [-3.3, 2.92, 6.91], [-5.14, -0.0, 7.73], [-2.57, 1.48, 8.3], [-6.95, 3.15, 9.23], [-4.39, 1.3, 9.23], [-1.51, -0.01, 9.23], [-5.14, 2.97, 10.09], [-5.14, -0.0, 10.74], [-3.54, 3.03, 11.55], [-5.99, 4.32, 11.55], [-5.88, 1.55, 11.55], [-2.57, 1.48, 12.5], [-5.14, 2.97, 12.95], [-4.17, 1.42, 13.9], [-1.72, 0.13, 13.9], [-1.82, 2.9, 13.9], [-5.14, 0.0, 14.7], [-2.57, 1.48, 15.39], [-5.88, 1.29, 16.21], [-3.31, 3.16, 16.21], [-3.65, 0.0, 16.21], [-5.14, 2.97, 17.03], [-5.14, 0.0, 17.72], [-6.74, 3.03, 18.52], [-4.28, 4.32, 18.52], [-4.39, 1.55, 18.52], [-2.57, 1.48, 19.47], [-5.14, 2.97, 19.92], [-0.97, 1.42, 20.87], [-3.42, 0.13, 20.87], [-3.32, 2.9, 20.87], [-5.14, 0.01, 21.68], [-2.56, 1.47, 22.33], [-6.96, 3.11, 23.18], [-4.38, 1.32, 23.18], [-1.49, 0.01, 23.21], [-5.12, 2.97, 24.08], [-5.07, 0.0, 24.65], [-3.56, 3.09, 25.48], [-5.94, 4.38, 25.26], [-5.83, 1.5, 25.65], [-2.49, 1.62, 26.01], [-0.0, 2.96, 6.57], [-3.52, 5.84, 6.91], [-6.03, 4.58, 6.91], [-5.87, -1.52, 6.91], [-0.0, 8.9, 7.73], [-5.14, 5.93, 8.3], [-1.81, 3.15, 9.23], [-6.96, -3.14, 9.23], [-4.07, 4.44, 9.23], [-0.0, 2.97, 10.09], [-7.71, 4.45, 10.74], [-6.11, -1.42, 11.55], [-0.85, 4.32, 11.55], [-0.75, 1.55, 11.55], [-5.14, -2.97, 12.5], [0.0, 2.97, 12.95], [-6.74, -3.03, 13.9], [-4.28, 4.58, 13.9], [-4.39, -1.55, 13.9], [0.0, 0.0, 14.7], [-5.14, -2.97, 15.39], [-0.75, 1.29, 16.21], [-5.88, -1.29, 16.21], [-6.22, 4.45, 16.21], [0.0, 2.97, 17.03], [0.0, 0.0, 17.72], [-1.6, 3.03, 18.52], [-6.85, -0.13, 18.52], [-6.96, -2.9, 18.52], [-5.14, -2.97, 19.47], [0.0, 2.97, 19.92], [-3.54, 5.87, 20.87], [-5.99, 4.58, 20.87], [-5.88, -1.55, 20.87], [0.0, 8.9, 21.67], [-5.13, -2.96, 22.33], [-1.78, 3.11, 23.18], [-6.97, -3.1, 23.15], [-4.05, 4.46, 23.16], [-7.66, -1.46, 24.08], [-7.65, 4.48, 24.62], [-6.09, -1.37, 25.55], [-0.87, 4.2, 25.55], [-0.58, 1.5, 25.7], [-5.12, 5.93, 26.04], [-2.57, 7.41, 6.57], [-6.09, 1.39, 6.91], [-0.89, 4.58, 6.91], [-0.73, 7.37, 6.91], [-2.57, 4.45, 7.73], [-0.0, 5.93, 8.3], [-4.38, -1.3, 9.23], [-1.83, 5.75, 9.23], [-6.64, -0.01, 9.23], [-2.57, -1.48, 10.09], [-2.57, 4.45, 10.74], [-0.97, 7.48, 11.55], [-3.42, -0.13, 11.55], [-3.32, 6.0, 11.55], [-7.71, 1.48, 12.5], [-2.57, 7.42, 12.95], [-1.6, 5.87, 13.9], [-6.85, 0.13, 13.9], [-6.96, 2.9, 13.9], [-2.57, 4.45, 14.7], [-7.71, 1.48, 15.39], [-3.31, 5.74, 16.21], [-0.75, 7.61, 16.21], [-1.08, 4.45, 16.21], [-2.57, 7.42, 17.03], [-2.57, 4.45, 17.72], [-4.17, -1.42, 18.52], [-1.72, -0.13, 18.52], [-1.82, 6.0, 18.52], [-7.71, 1.48, 19.47], [-2.57, 7.42, 19.92], [-6.11, 1.42, 20.87], [-0.85, 4.58, 20.87], [-0.75, 7.35, 20.87], [-2.58, 4.44, 21.66], [-0.0, 5.93, 22.32], [-4.37, -1.34, 23.24], [-1.79, 5.78, 23.24], [-6.63, 0.04, 23.22], [-2.53, 7.43, 24.19], [-2.54, 4.42, 24.61], [-0.92, 7.58, 25.63], [-3.37, -0.02, 25.43], [-3.21, 5.87, 25.7], [-0.05, 5.9, 26.0], [-6.11, 0.03, 41.42], [-5.15, -2.76, 41.01], [-4.18, -1.08, 39.18], [-7.07, -1.64, 38.58], [-4.18, -1.09, 36.21], [-3.21, 5.03, 35.64], [-6.11, 0.03, 33.83], [-5.14, -2.76, 33.26], [-2.25, 6.71, 30.9], [-5.13, -2.75, 30.32], [-4.24, -1.09, 28.53], [-7.35, -1.55, 27.56], [-0.33, 1.14, 41.42], [-7.07, 2.81, 41.01], [-6.11, 4.48, 39.18], [-1.29, -0.53, 38.58], [-6.11, 4.47, 36.21], [-5.14, 1.69, 35.64], [-0.33, 1.14, 33.83], [-7.07, 2.81, 33.26], [-4.19, 3.38, 30.87], [-7.05, 2.83, 30.36], [-6.07, 4.62, 28.44], [-1.27, -0.58, 27.88], [-4.19, 3.36, 41.42], [-3.22, 0.58, 41.01], [-2.26, 2.25, 39.18], [-5.15, 1.69, 38.58], [-2.25, 2.25, 36.21], [-1.29, -0.53, 35.64], [-4.18, 3.36, 33.83], [-3.22, 0.58, 33.26], [-0.31, 1.15, 30.83], [-3.24, 0.56, 30.36], [-2.32, 2.2, 28.62], [-5.18, 1.79, 27.89], [-2.26, 6.7, 41.42], [-1.29, 3.92, 41.01], [-0.33, 5.59, 39.18], [-3.22, 5.03, 38.58], [-0.33, 5.59, 36.21], [-7.07, -1.64, 35.64], [-2.25, 6.7, 33.83], [-1.29, 3.92, 33.26], [-6.12, 0.02, 30.86], [-1.29, 3.92, 30.38], [-0.29, 5.62, 28.63], [-3.1, 5.02, 27.99]], "largest_force_eV_per_A": 0.054}, "notes_on_the_results": {"warnings": ["The Fermi level has reached r²SCAN's own conduction band, whose carriers hold it back, so the barriers are less sure. The edges are read just behind the relaxed atoms."]}, "run_times": ["structure search with the learned potential PET-MAD and D3 (183 atoms): 354 s on 16 vCPUs (AMD EPYC).", "r²SCAN+rVV10 potentials and edges of a bulk crystal in our DFT code (30 atoms): 8 s on 16 vCPUs (AMD EPYC).", "HSE06 band edges of a bulk crystal in our DFT code (30 atoms): 11 s on 60 vCPUs (AMD EPYC).", "r²SCAN+rVV10 relaxation of a slab in our DFT code, 2 runs (48 to 183 atoms): 81 to 1,490 s each on 16 vCPUs (AMD EPYC).", "r²SCAN+rVV10 single point of a slab in our DFT code, 2 runs (48 to 183 atoms): 151 to 1,707 s each on 16 vCPUs (AMD EPYC).", "r²SCAN+rVV10 relaxation of a slab in our DFT code, 3 runs (48 to 183 atoms): 18 to 284 s each on 16 vCPUs (AMD EPYC).", "r²SCAN+rVV10 single point of a slab in our DFT code, 3 runs (48 to 183 atoms): 47 to 390 s each on 16 vCPUs (AMD EPYC)."]}